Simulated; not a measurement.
{"formula": "Y4NiB14", "space_group": "P4/mnc", "property": "orbital make-up of the electronic states", "method": {"name": "r²SCAN, with Löwdin's projections of the states", "program": "our DFT code", "known_error": "In our tests on 61 crystals, our DFT code and VASP agreed within 0.05 eV on a centre and 1 point on a share nine times in ten, but another choice of orbitals often changes a share by 10 to 60% of itself, and typically moves a centre by 0.1 eV, or by 0.3 for an early metal's d and 0.7 for a metal's p."}, "notes": ["Our DFT code projects the states on free atoms' orbitals, made orthogonal by Löwdin's method, and our own script averages over energy, so counts and shares are approximate.", "A shell's centre is the mean energy of the middle 80% of its filled states, over all its element's atoms, and its marks are the means around their 10% and 90% points. Its count includes its share of the bonds, so a formally empty shell has one too.", "Energies are from the Fermi level, and states are counted down to −12 eV, or −17 for Y 4d and B 2p. A shell may have gaps between its marks, so its centre is a mean and needn't be a level. Weight in a distant band can pull a mark far out, and the centre too.", "Densities of states are of both spins, and are converged to about 5%, except beside narrow peaks and in dips. Those at the Fermi level are averaged over about 0.1 eV, so beside a steep edge they take in its tail.", "The rest of the states lies in shells that aren't named, such as most elements' outer s, or in no orbital, as between the atoms. Most metals' empty p shells aren't projected on, so their neighbours' counts and shares take in part of that weight.", "The d shell of Y is wide enough to take in part of the neighbours' states, so its weight in the filled states and at the Fermi level can be too high."], "values": {"filled_shells": {"Y 4d": {"electrons_per_atom": 1.9, "centre_eV": -3.83, "lower_mark_eV": -9.4, "upper_mark_eV": -0.6}, "Ni 3d": {"electrons_per_atom": 8.7, "centre_eV": -2.99, "lower_mark_eV": -4.7, "upper_mark_eV": -1.2}, "B 2p": {"electrons_per_atom": 2.5, "centre_eV": -4.72, "lower_mark_eV": -10.1, "upper_mark_eV": -1.5}}, "states_at_the_fermi_level_per_eV_per_atom": 0.13, "mean_states_per_eV_per_atom_in_ranges_from_the_fermi_level": {"−1.5 to 0 eV": 0.22, "−0.3 to 0 eV": 0.15, "0 to 0.3 eV": 0.23, "0 to 1.5 eV": 0.15}, "shares_at_the_fermi_level_percent": {"B 2p": 47, "Y 4d": 33, "Ni 3d": 15, "the rest": 5}, "states_at_the_fermi_level_per_eV_per_atom_of_its_element": {"Y 4d": 0.21, "Ni 3d": 0.37, "B 2p": 0.083}}, "structure": {"cell": {"a": 7.228, "c": 7.492}, "sites": [["Y", "8h", 0.1937, 0.3311, 0], ["Ni", "2a", 0, 0, 0], ["B", "4e", 0, 0, 0.3886], ["B", "8g", 0.0895, 0.5895, 0.25], ["B", "16i", 0.039, 0.8261, 0.2316]], "relaxed_in": "r²SCAN", "starting_structure": "a guess, made by putting other elements into another crystal's structure, and relaxing or resizing it with learned potentials"}, "ground_state": {"method": "r²SCAN", "program": "our DFT code", "energy_above_hull_meV_per_atom": 0, "magnetic_order": "none"}, "notes_on_the_results": {"notes": ["Within 1.5 eV of the Fermi level the density of states, per eV and atom and averaged over about 0.1 eV, is highest (0.36) at the lower end of that range. Within 1.5 eV of the Fermi level it is lowest (0.068) at +0.65 eV."]}, "run_times": {"this_property": ["Our DFT code, r²SCAN single point with density of states (38 atoms, 5×5×5 k-mesh, 9×9×9 k-mesh for the density of states): 36 s on 16 vCPUs (AMD EPYC)."]}}